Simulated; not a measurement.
{"material": "I4₁/amd ZrSiO₄(100) on P-3m1 AgScSe₂(10-10)", "family": "junctions of semiconductors and insulators", "design": {"substrate": "AgScSe2", "film": "ZrSiO4", "fit": 1}, "method": "One abrupt interface between two stoichiometric slabs in vacuum, at 0 K, with the film strained to the substrate. Indices are on the axes of each space group's standard setting. Each crystal was relaxed beforehand in r²SCAN+rVV10 in VASP. The learned potential PET-MAD ranked its faces and endings, and with D3 chose the arrangement, and but for magnetic metals and some other magnets set the film's thinning and inner displacements and each slab's far face, which DFT holds as they are. r²SCAN+rVV10 in our DFT code (PAW, 480 eV, dipole correction) relaxed up to 6 Å on each side of the interface, and the same atoms of each slab alone, for up to three pairs of endings. The values are those of the pair with the highest work of separation less the cost of its two cuts, which is the potential's less what the bare slabs gain in DFT. Band edges are those of the unstrained bulk crystals in HSE06, plus any spin–orbit shift from r²SCAN in VASP, lined up by the atoms' potentials in each slab's middle, and followed to the interface along any field there.", "check_against_measurements": {"summary": "The valence offsets were compared with published measurements on 103 pairs, whatever face was measured, and the conduction offsets on 40, many of them derived from measured gaps. They were 0.91 and 0.93 eV off (root mean square). Half of the valence offsets were within 0.38 eV, but 19 missed by over 1 eV, and the worst by 3.9 eV. Sorted afterwards, those with a face that is said to be made neutral by a partly filled plane, or with a warning of a field, did no better than predicting no change, and those with a gap of over 6 eV were about 1.2 eV off. The work and the dipole are unchecked. About a fifth of the library was added after this comparison: most of its magnets, ordered alloys and semimetals, every crystal of over 24 atoms, and those with Pr, Nd or a noble gas.", "properties": {"valence offset": {"bar": "missed, with a mean error in a change of 0.92 eV, against a bar of 0.35 and 1.76 for predicting no change", "least_change_taken_as_resolved": "0.95 eV"}, "conduction offset": {"bar": "missed, with a mean error in a change of 0.70 eV, against a bar of 0.35 and 1.42 for predicting no change", "least_change_taken_as_resolved": "0.95 eV"}}}, "warnings": ["Nothing tests how far the two crystals would react in time, or whether this interface could be grown. Other faces, endings or oxygen contents can give very different values."], "substrate": {"formula": "AgScSe2", "space_group": "P-3m1", "lattice_lengths_A": [3.885, 3.885, 6.591], "face": "(10-10)", "cells_in_the_ending": 1, "outer_planes_before_relaxing": "Se, AgSc at 1.1 Å, Se at 2.2 Å", "on_the_relaxed_bare_face": "each element's outermost atom lies at a depth of 0.0 Å for Se, 1.2 Å for Ag and 1.2 Å for Sc", "hse06_gap_eV": 1.35, "r2scan_rvv10_gap_without_spin_orbit_coupling_eV": 0.91, "spin_orbit_coupling_included": true, "bare_ionisation_energy_eV": 5.8, "bare_electron_affinity_eV": 4.45}, "film": {"formula": "ZrSiO4", "space_group": "I4_1/amd", "lattice_lengths_A": [6.605, 6.605, 5.99], "face": "(100)", "cells_in_the_ending": 1, "outer_planes_before_relaxing": "O₂, Zr₂Si₂O₄ at 1.2 Å, O₂ at 2.4 Å", "on_the_relaxed_bare_face": "each element's outermost atom lies at a depth of 0.0 Å for O, 1.1 Å for Si and 1.2 Å for Zr", "note": "The lattice lengths are the unstrained crystal's, and the bare levels the strained film's.", "hse06_gap_eV": 6.49, "r2scan_rvv10_gap_without_spin_orbit_coupling_eV": 5.27, "spin_orbit_coupling_included": true, "bare_ionisation_energy_eV": 9.11, "bare_electron_affinity_eV": 2.62}, "fit": "2 cells of ZrSiO₄(100) on 3 of AgScSe₂(10-10), with [010] along [0001], in 76.8 Å² and 228 atoms; the film is strained by −0.2% and −2.7% in the plane and +1.2% along its normal", "values": {"valence_offset_eV": -3.86, "conduction_offset_eV": 1.28, "work_of_separation_J_per_m2": 0.43, "shortest_distance_across_A": 2.14, "interface_dipole_eV": -0.55, "alignment": "straddling (type I), with the lower conduction edge in AgScSe₂ and the higher valence edge in AgScSe₂"}, "standard_errors": {}, "definitions": {"valence_offset_eV": "The film's valence edge less the substrate's.", "conduction_offset_eV": "The film's conduction edge less the substrate's.", "work_of_separation_J_per_m2": "The energy to part the interface into two relaxed slabs, with the film still strained.", "shortest_distance_across_A": "The shortest distance between an atom of the substrate and one of the film.", "interface_dipole_eV": "How far joining raises the film's levels against the substrate's, from where a common vacuum level puts them."}, "search": ["the learned potential PET-MAD, with D3's dispersion, relaxed 32 placings, and has a work of separation of 0.54 J/m² for this one", "AgScSe₂ ends, before relaxing and in one cell of its face, in Se, AgSc at 1.1 Å, Se at 2.2 Å", "ZrSiO₄ ends, before relaxing and in one cell of its face, in O₂, Zr₂Si₂O₄ at 1.2 Å, O₂ at 2.4 Å"], "other_endings": [], "bonding": "shortest distance across 2.14 Å (O–Sc, the film's atom first); contacts within 1.17 times their covalent radii and 0.7 Å of both atoms' shortest: O–Sc 2.6 per nm² at 2.14–2.27 Å, Zr–Se 3.9 per nm² at 3.03–3.29 Å", "structure": {"cell_A": [[0.0, 6.591, 0.0], [-11.655, 0.0, 0.0], [0.0, 0.0, 56.0]], "symbols": "Se Ag Sc Se Se Ag Sc Se Se Ag Sc Se Se Ag Sc Se Se Ag Sc Se Se Ag Sc Se Se Ag Sc Se Se Ag Sc Se Se Ag Sc Se Se Ag Sc Se Se Ag Sc Se Se Ag Sc Se Se Ag Sc Se Se Ag Sc Se Se Ag Sc Se Se Ag Sc Se Se Ag Sc Se Se Ag Sc Se Se Ag Sc Se Se Ag Sc Se Se Ag Sc Se O O Zr Zr Si Si O O O O O O O O Zr Zr Si Si O O O O O O O O Zr Zr Si Si O O O O O O O O Zr Zr Si Si O O O O O O O O Zr Zr Si Si O O O O O O O O Zr Zr Si Si O O O O O O O O Zr Zr Si Si O O O O O O O O Zr Zr Si Si O O O O O O O O Zr Zr Si Si O O O O O O O O Zr Zr Si Si O O O O O O O O Zr Zr Si Si O O O O O O O O Zr Zr Si Si O O O O O O", "substrate_atoms": 84, "positions_from_the_learned_potential_A": [[-5.83, 1.6, 6.53], [-7.77, 6.53, 7.77], [-7.77, 2.93, 7.71], [-5.83, 4.68, 8.62], [-7.77, 1.69, 10.01], [-5.83, 6.48, 10.95], [-5.83, 3.29, 11.01], [-7.77, 4.83, 12.12], [-5.83, 1.76, 13.24], [-7.77, 0.0, 14.36], [-7.77, 3.3, 14.36], [-5.83, 4.83, 15.48], [-7.77, 1.76, 16.6], [-5.83, 0.0, 17.73], [-5.83, 3.3, 17.73], [-3.89, 4.83, 18.85], [-5.83, 1.76, 19.97], [-7.77, 0.0, 21.09], [-7.77, 3.3, 21.09], [-5.83, 4.83, 22.21], [-7.77, 1.76, 23.33], [-5.85, 0.15, 24.9], [-5.85, 3.34, 24.54], [-3.92, 4.8, 25.53], [-5.85, 1.99, 27.04], [-7.73, 0.16, 27.9], [-8.0, 3.68, 28.3], [-5.7, 4.92, 29.01], [-1.94, 1.6, 6.53], [-3.89, 6.53, 7.77], [-3.89, 2.93, 7.71], [-1.94, 4.68, 8.62], [-3.89, 1.69, 10.01], [-1.94, 6.48, 10.95], [-1.94, 3.29, 11.01], [-3.89, 4.83, 12.12], [-1.94, 1.76, 13.24], [-3.89, 0.0, 14.36], [-3.89, 3.3, 14.36], [-1.94, 4.83, 15.48], [-3.89, 1.76, 16.6], [-1.94, 0.0, 17.73], [-1.94, 3.3, 17.73], [-0.0, 4.83, 18.85], [-1.94, 1.76, 19.97], [-3.89, 0.0, 21.09], [-3.89, 3.3, 21.09], [-1.94, 4.83, 22.21], [-3.89, 1.76, 23.33], [-2.12, 0.07, 24.53], [-1.99, 3.32, 24.38], [-11.63, 4.97, 25.15], [-1.97, 2.01, 26.74], [-4.06, 0.12, 27.62], [-3.57, 3.62, 28.18], [-1.8, 5.38, 28.25], [-9.71, 1.6, 6.53], [-0.0, 6.53, 7.77], [-0.0, 2.93, 7.71], [-9.71, 4.68, 8.62], [-0.0, 1.69, 10.01], [-9.71, 6.48, 10.95], [-9.71, 3.29, 11.01], [-11.66, 4.83, 12.12], [-9.71, 1.76, 13.24], [-11.66, 0.0, 14.36], [-11.66, 3.3, 14.36], [-9.71, 4.83, 15.48], [-11.66, 1.76, 16.6], [-9.71, 0.0, 17.73], [-9.71, 3.3, 17.73], [-7.77, 4.83, 18.85], [-9.71, 1.76, 19.97], [-11.66, 0.0, 21.09], [-11.66, 3.3, 21.09], [-9.71, 4.83, 22.21], [-11.66, 1.76, 23.33], [-9.53, 0.1, 24.56], [-9.65, 3.34, 24.41], [-7.76, 4.87, 25.7], [-9.63, 2.06, 26.85], [-11.58, 0.4, 27.28], [-0.04, 3.75, 27.37], [-10.08, 5.27, 28.67], [-4.89, 3.77, 49.47], [-5.9, 0.47, 49.47], [-1.71, 0.48, 48.22], [-3.25, 3.77, 48.22], [-0.25, 3.77, 48.39], [-4.71, 0.47, 48.39], [-1.37, 2.58, 48.41], [-3.59, 1.67, 48.41], [-1.37, 4.96, 48.4], [-3.59, 5.88, 48.41], [-5.65, 0.48, 47.04], [-5.13, 3.77, 47.04], [-2.15, 0.48, 46.17], [-2.82, 3.77, 46.17], [-4.69, 3.77, 44.95], [-0.27, 0.48, 44.95], [-3.2, 0.48, 44.94], [-1.76, 3.77, 44.94], [-4.25, 5.85, 44.94], [-0.72, 4.99, 44.94], [-4.24, 1.7, 44.94], [-0.72, 2.55, 44.94], [-2.8, 3.77, 43.71], [-2.16, 0.48, 43.71], [-5.08, 3.78, 42.84], [-5.71, 0.47, 42.84], [-1.75, 0.48, 41.6], [-3.21, 3.77, 41.6], [-0.29, 3.77, 41.6], [-4.67, 0.48, 41.6], [-1.34, 2.55, 41.6], [-3.63, 1.7, 41.6], [-1.34, 4.99, 41.6], [-3.62, 5.85, 41.6], [-5.71, 0.48, 40.37], [-5.08, 3.77, 40.37], [-2.17, 0.48, 39.49], [-2.8, 3.77, 39.49], [-4.67, 3.77, 38.26], [-0.29, 0.48, 38.26], [-3.2, 0.48, 38.26], [-1.76, 3.77, 38.26], [-4.25, 5.85, 38.26], [-0.71, 5.0, 38.26], [-4.25, 1.7, 38.26], [-0.71, 2.55, 38.26], [-2.8, 3.77, 37.03], [-2.16, 0.48, 37.02], [-5.08, 3.78, 36.15], [-5.71, 0.47, 36.15], [-1.76, 0.48, 34.96], [-3.18, 3.77, 34.94], [-0.28, 3.78, 34.92], [-4.67, 0.48, 34.94], [-1.33, 2.56, 34.92], [-3.62, 1.7, 34.94], [-1.33, 5.0, 34.89], [-3.62, 5.84, 34.91], [-5.71, 0.5, 33.7], [-5.02, 3.73, 33.71], [-2.18, 0.52, 32.86], [-2.75, 3.72, 32.73], [-4.66, 3.77, 31.65], [-0.32, 0.48, 31.66], [-3.14, 0.49, 31.54], [-1.8, 3.75, 31.42], [-4.19, 5.83, 31.6], [-0.72, 4.98, 31.44], [-4.3, 1.63, 31.44], [-0.63, 2.61, 31.39], [-2.97, 3.6, 30.28], [-1.99, 0.59, 30.45], [-10.72, 3.77, 49.47], [-0.07, 0.47, 49.47], [-7.53, 0.48, 48.22], [-9.08, 3.77, 48.22], [-6.07, 3.77, 48.39], [-10.54, 0.47, 48.39], [-7.2, 2.58, 48.41], [-9.42, 1.67, 48.41], [-7.19, 4.96, 48.4], [-9.42, 5.88, 48.41], [-11.48, 0.48, 47.04], [-10.96, 3.77, 47.04], [-7.97, 0.48, 46.17], [-8.64, 3.77, 46.17], [-10.51, 3.77, 44.95], [-6.1, 0.48, 44.95], [-9.02, 0.48, 44.94], [-7.59, 3.77, 44.94], [-10.07, 5.85, 44.94], [-6.54, 4.99, 44.94], [-10.07, 1.7, 44.94], [-6.54, 2.55, 44.94], [-8.63, 3.77, 43.71], [-7.99, 0.48, 43.71], [-10.91, 3.78, 42.84], [-11.54, 0.47, 42.84], [-7.58, 0.48, 41.6], [-9.03, 3.77, 41.6], [-6.11, 3.77, 41.6], [-10.5, 0.48, 41.6], [-7.16, 2.55, 41.6], [-9.45, 1.7, 41.6], [-7.16, 4.99, 41.6], [-9.45, 5.85, 41.6], [-11.54, 0.48, 40.37], [-10.91, 3.77, 40.37], [-7.99, 0.48, 39.49], [-8.62, 3.77, 39.49], [-10.5, 3.77, 38.26], [-6.12, 0.48, 38.26], [-9.03, 0.48, 38.26], [-7.59, 3.77, 38.26], [-10.08, 5.85, 38.26], [-6.54, 5.0, 38.26], [-10.08, 1.7, 38.26], [-6.54, 2.55, 38.26], [-8.63, 3.77, 37.03], [-7.99, 0.48, 37.02], [-10.91, 3.78, 36.15], [-11.54, 0.47, 36.15], [-7.59, 0.48, 34.94], [-9.03, 3.77, 34.95], [-6.1, 3.77, 34.92], [-10.5, 0.48, 34.93], [-7.16, 2.56, 34.91], [-9.46, 1.7, 34.94], [-7.16, 4.99, 34.88], [-9.46, 5.84, 34.89], [-11.54, 0.52, 33.69], [-10.92, 3.76, 33.65], [-8.02, 0.57, 32.83], [-8.67, 3.66, 32.81], [-10.47, 3.79, 31.61], [-6.12, 0.41, 31.67], [-8.97, 0.48, 31.52], [-7.56, 3.71, 31.65], [-10.04, 5.85, 31.67], [-6.56, 4.95, 31.88], [-10.1, 1.66, 31.36], [-6.46, 2.54, 31.59], [-8.51, 3.64, 30.34], [-7.81, 0.45, 30.4]], "relaxed_positions_A": [[-5.83, 1.6, 6.53], [-7.77, 6.53, 7.77], [-7.77, 2.93, 7.71], [-5.83, 4.68, 8.62], [-7.77, 1.69, 10.01], [-5.83, 6.48, 10.95], [-5.83, 3.29, 11.01], [-7.77, 4.83, 12.12], [-5.83, 1.76, 13.24], [-7.77, 0.0, 14.36], [-7.77, 3.3, 14.36], [-5.83, 4.83, 15.48], [-7.77, 1.76, 16.6], [-5.83, 0.0, 17.73], [-5.83, 3.3, 17.73], [-3.89, 4.83, 18.85], [-5.83, 1.76, 19.97], [-7.77, 0.0, 21.09], [-7.77, 3.3, 21.09], [-5.83, 4.83, 22.21], [-7.77, 1.76, 23.33], [-5.85, 0.19, 24.93], [-5.85, 3.36, 24.5], [-3.93, 4.83, 25.51], [-5.86, 2.04, 27.07], [-7.74, 0.19, 27.83], [-8.0, 3.69, 28.25], [-5.7, 4.95, 29.04], [-1.94, 1.6, 6.53], [-3.89, 6.53, 7.77], [-3.89, 2.93, 7.71], [-1.94, 4.68, 8.62], [-3.89, 1.69, 10.01], [-1.94, 6.48, 10.95], [-1.94, 3.29, 11.01], [-3.89, 4.83, 12.12], [-1.94, 1.76, 13.24], [-3.89, 0.0, 14.36], [-3.89, 3.3, 14.36], [-1.94, 4.83, 15.48], [-3.89, 1.76, 16.6], [-1.94, 0.0, 17.73], [-1.94, 3.3, 17.73], [0.0, 4.83, 18.85], [-1.94, 1.76, 19.97], [-3.89, 0.0, 21.09], [-3.89, 3.3, 21.09], [-1.94, 4.83, 22.21], [-3.89, 1.76, 23.33], [-2.1, 0.07, 24.5], [-2.0, 3.32, 24.36], [-11.63, 4.96, 25.17], [-1.98, 1.98, 26.73], [-4.07, 0.16, 27.57], [-3.6, 3.63, 28.09], [-1.83, 5.36, 28.25], [-9.71, 1.6, 6.53], [-0.0, 6.53, 7.77], [-0.0, 2.93, 7.71], [-9.71, 4.68, 8.62], [-0.0, 1.69, 10.01], [-9.71, 6.48, 10.95], [-9.71, 3.29, 11.01], [-11.66, 4.83, 12.12], [-9.71, 1.76, 13.24], [-11.66, 0.0, 14.36], [-11.66, 3.3, 14.36], [-9.71, 4.83, 15.48], [-11.66, 1.76, 16.6], [-9.71, 0.0, 17.73], [-9.71, 3.3, 17.73], [-7.77, 4.83, 18.85], [-9.71, 1.76, 19.97], [-11.66, 0.0, 21.09], [-11.66, 3.3, 21.09], [-9.71, 4.83, 22.21], [-11.66, 1.76, 23.33], [-9.56, 0.1, 24.53], [-9.67, 3.33, 24.39], [-7.78, 4.88, 25.69], [-9.64, 2.05, 26.85], [-11.57, 0.34, 27.19], [-0.08, 3.72, 27.39], [-10.11, 5.23, 28.73], [-4.88, 3.76, 49.45], [-5.88, 0.46, 49.45], [-1.69, 0.46, 48.2], [-3.24, 3.76, 48.2], [-0.23, 3.76, 48.37], [-4.7, 0.46, 48.37], [-1.35, 2.57, 48.39], [-3.58, 1.65, 48.39], [-1.35, 4.95, 48.38], [-3.58, 5.87, 48.39], [-5.64, 0.47, 47.02], [-5.12, 3.76, 47.02], [-2.13, 0.47, 46.15], [-2.8, 3.76, 46.15], [-4.67, 3.76, 44.93], [-0.26, 0.47, 44.93], [-3.18, 0.47, 44.92], [-1.75, 3.76, 44.92], [-4.23, 5.83, 44.92], [-0.7, 4.98, 44.92], [-4.23, 1.69, 44.92], [-0.7, 2.54, 44.92], [-2.78, 3.76, 43.69], [-2.15, 0.47, 43.69], [-5.06, 3.76, 42.82], [-5.69, 0.46, 42.82], [-1.74, 0.47, 41.58], [-3.19, 3.76, 41.58], [-0.27, 3.76, 41.58], [-4.66, 0.47, 41.58], [-1.32, 2.54, 41.58], [-3.61, 1.69, 41.58], [-1.32, 4.98, 41.58], [-3.61, 5.84, 41.58], [-5.7, 0.47, 40.35], [-5.06, 3.76, 40.35], [-2.15, 0.47, 39.47], [-2.78, 3.76, 39.47], [-4.65, 3.76, 38.24], [-0.28, 0.47, 38.24], [-3.18, 0.47, 38.24], [-1.74, 3.76, 38.24], [-4.23, 5.84, 38.24], [-0.7, 4.98, 38.24], [-4.23, 1.69, 38.24], [-0.69, 2.54, 38.24], [-2.78, 3.76, 37.0], [-2.15, 0.47, 37.0], [-5.06, 3.76, 36.13], [-5.69, 0.46, 36.13], [-1.74, 0.47, 34.91], [-3.16, 3.75, 34.89], [-0.26, 3.76, 34.88], [-4.65, 0.46, 34.91], [-1.32, 2.55, 34.91], [-3.6, 1.68, 34.93], [-1.31, 4.99, 34.87], [-3.6, 5.83, 34.9], [-5.69, 0.48, 33.68], [-4.99, 3.71, 33.7], [-2.16, 0.53, 32.84], [-2.72, 3.69, 32.72], [-4.64, 3.74, 31.61], [-0.29, 0.47, 31.63], [-3.12, 0.46, 31.52], [-1.78, 3.73, 31.39], [-4.16, 5.8, 31.61], [-0.7, 4.97, 31.44], [-4.28, 1.6, 31.4], [-0.6, 2.6, 31.35], [-2.96, 3.58, 30.27], [-1.96, 0.56, 30.43], [-10.7, 3.76, 49.45], [-0.05, 0.46, 49.45], [-7.52, 0.46, 48.2], [-9.07, 3.76, 48.2], [-6.06, 3.76, 48.37], [-10.53, 0.46, 48.37], [-7.18, 2.57, 48.39], [-9.41, 1.65, 48.39], [-7.18, 4.95, 48.38], [-9.4, 5.87, 48.39], [-11.46, 0.47, 47.02], [-10.95, 3.76, 47.02], [-7.96, 0.47, 46.15], [-8.63, 3.76, 46.15], [-10.5, 3.76, 44.93], [-6.09, 0.47, 44.93], [-9.01, 0.47, 44.92], [-7.58, 3.76, 44.92], [-10.06, 5.83, 44.92], [-6.53, 4.98, 44.92], [-10.06, 1.69, 44.92], [-6.53, 2.54, 44.92], [-8.61, 3.76, 43.69], [-7.98, 0.47, 43.69], [-10.89, 3.76, 42.82], [-11.52, 0.46, 42.82], [-7.57, 0.47, 41.58], [-9.02, 3.76, 41.58], [-6.1, 3.76, 41.58], [-10.49, 0.47, 41.58], [-7.15, 2.54, 41.58], [-9.44, 1.69, 41.58], [-7.15, 4.98, 41.58], [-9.43, 5.84, 41.58], [-11.52, 0.47, 40.35], [-10.89, 3.76, 40.35], [-7.98, 0.47, 39.47], [-8.61, 3.76, 39.47], [-10.48, 3.76, 38.24], [-6.1, 0.47, 38.24], [-9.01, 0.47, 38.24], [-7.57, 3.76, 38.24], [-10.06, 5.84, 38.24], [-6.52, 4.98, 38.24], [-10.06, 1.69, 38.24], [-6.52, 2.54, 38.24], [-8.61, 3.76, 37.0], [-7.98, 0.47, 37.0], [-10.89, 3.76, 36.13], [-11.52, 0.46, 36.13], [-7.57, 0.47, 34.89], [-9.01, 3.76, 34.9], [-6.08, 3.76, 34.9], [-10.48, 0.47, 34.91], [-7.14, 2.55, 34.89], [-9.43, 1.69, 34.93], [-7.14, 4.97, 34.86], [-9.44, 5.83, 34.88], [-11.53, 0.51, 33.68], [-10.9, 3.74, 33.63], [-8.0, 0.56, 32.82], [-8.66, 3.63, 32.78], [-10.44, 3.78, 31.52], [-6.1, 0.38, 31.61], [-8.96, 0.46, 31.5], [-7.53, 3.68, 31.63], [-10.02, 5.84, 31.69], [-6.54, 4.93, 31.89], [-10.08, 1.64, 31.33], [-6.43, 2.51, 31.59], [-8.48, 3.6, 30.33], [-7.79, 0.42, 30.39]], "largest_force_eV_per_A": 0.069}, "run_times": ["structure search with the learned potential PET-MAD and D3 (228 atoms): 663 s on 16 vCPUs (AMD EPYC).", "r²SCAN+rVV10 potentials and edges of a bulk crystal in our DFT code, 2 runs (4 to 12 atoms): 3 to 5 s each on 16 vCPUs (AMD EPYC).", "HSE06 band edges of a bulk crystal in our DFT code, 2 runs (4 to 12 atoms): 9 to 14 s each on 16 vCPUs (AMD EPYC).", "r²SCAN+rVV10 relaxation of a slab in our DFT code, 3 runs (84 to 228 atoms): 154 to 1,898 s each on 16 vCPUs (Intel Xeon).", "r²SCAN+rVV10 single point of a slab in our DFT code, 3 runs (84 to 228 atoms): 77 to 300 s each on 16 vCPUs (Intel Xeon)."]}